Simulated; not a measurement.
{"formula": "Fe4Co8GaGe3", "space_group": "R-3m", "property": "orbital make-up of the electronic states", "method": {"name": "r²SCAN, with Löwdin's projections of the states", "program": "our DFT code", "known_error": "In our tests on 61 crystals, our DFT code and VASP agreed within 0.05 eV on a centre and 1 point on a share nine times in ten, but another choice of orbitals often changes a share by 10 to 60% of itself, and typically moves a centre by 0.1 eV, or by 0.3 for an early metal's d and 0.7 for a metal's p."}, "notes": ["Our DFT code projects the states on free atoms' orbitals, made orthogonal by Löwdin's method, and our own script averages over energy, so counts and shares are approximate.", "A shell's centre is the mean energy of the middle 80% of its filled states, over all its element's atoms, and its marks are the means around their 10% and 90% points. Its count includes its share of the bonds, so a formally empty shell has one too.", "Energies are from the Fermi level, and states are counted down to −12 eV, or −17 for Ga 4s, Ga 4p, Ge 4s and Ge 4p. A shell may have gaps between its marks, so its centre is a mean and needn't be a level. Weight in a distant band can pull a mark far out, and the centre too.", "Densities of states are of both spins, and are converged to about 5%, except beside narrow peaks and in dips. Those at the Fermi level are averaged over about 0.1 eV, so beside a steep edge they take in its tail.", "The rest of the states lies in shells that aren't named, such as most elements' outer s, or in no orbital, as between the atoms. Most metals' empty p shells aren't projected on, so their neighbours' counts and shares take in part of that weight.", "The remaining notes are on the crystal's structure and ground state.", "r²SCAN can give a metal moments that are too large, or that the real one lacks, and can choose the wrong order."], "values": {"filled_shells": {"Fe 3d": {"electrons_per_atom": 6.6, "centre_eV": -3.66, "lower_mark_eV": -5.6, "upper_mark_eV": -1.9}, "Co 3d": {"electrons_per_atom": 7.9, "centre_eV": -2.55, "lower_mark_eV": -4.8, "upper_mark_eV": -1.0}, "Ga 4s": {"electrons_per_atom": 1.3, "centre_eV": -8.06, "lower_mark_eV": -9.7, "upper_mark_eV": -3.8}, "Ga 4p": {"electrons_per_atom": 2.8, "centre_eV": -4.24, "lower_mark_eV": -7.0, "upper_mark_eV": -1.4}, "Ge 4s": {"electrons_per_atom": 1.4, "centre_eV": -10.4, "lower_mark_eV": -11.8, "upper_mark_eV": -5.1}, "Ge 4p": {"electrons_per_atom": 3.4, "centre_eV": -4.98, "lower_mark_eV": -7.2, "upper_mark_eV": -1.7}}, "states_at_the_fermi_level_per_eV_per_atom": 0.16, "mean_states_per_eV_per_atom_in_ranges_from_the_fermi_level": {"−1.5 to 0 eV": 0.7, "−0.3 to 0 eV": 0.17, "0 to 0.3 eV": 0.15, "0 to 1.5 eV": 0.9}, "shares_at_the_fermi_level_percent": {"Co 3d": 39, "Ge 4p": 23, "Fe 3d": 10, "Ga 4p": 7, "Ge 4s": 4, "Ga 4s": 1, "the rest": 16}, "states_at_the_fermi_level_per_eV_per_atom_of_its_element": {"Fe 3d": 0.061, "Co 3d": 0.12, "Ga 4s": 0.032, "Ga 4p": 0.19, "Ge 4s": 0.032, "Ge 4p": 0.2}}, "structure": {"cell": {"a": 4.026, "c": 39.42}, "sites": [["Fe", "6c", 0, 0, 0.1249], ["Fe", "6c", 0, 0, 0.3743], ["Co", "6c", 0, 0, 0.0632], ["Co", "6c", 0, 0, 0.1876], ["Co", "6c", 0, 0, 0.312], ["Co", "6c", 0, 0, 0.4376], ["Ga", "3a", 0, 0, 0], ["Ge", "3b", 0, 0, 0.5], ["Ge", "6c", 0, 0, 0.2503]], "relaxed_in": "r²SCAN", "starting_structure": "a guess, made by putting other elements into another crystal's structure, and relaxing or resizing it with learned potentials"}, "ground_state": {"method": "r²SCAN", "program": "our DFT code", "energy_above_hull_meV_per_atom": 0, "magnetic_order": "ferromagnetic"}, "notes_on_the_results": {"notes": ["Within 1.5 eV of the Fermi level the density of states, per eV and atom and averaged over about 0.1 eV, is highest (1.66) at +0.95 eV. Within 1.5 eV of the Fermi level it is lowest (0.15) at +0.30 eV."]}, "run_times": {"this_property": ["Our DFT code, r²SCAN single point with density of states (16 atoms, 10×10×10 k-mesh, 19×19×19 k-mesh for the density of states, spin-polarised): 8.3 min on 16 vCPUs (AMD EPYC)."]}}